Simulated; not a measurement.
{"property": "how strain changes a point defect's energies", "host": "4H-SiC", "formula": "SiC", "defect": "As on a site of Si paired with Ga on a site of Si", "symbol": "As_Si–Ga_Si", "method": "Plane-wave PAW DFT, in a supercell of 160 sites with one k-point away from Γ, Gaussian smearing of 0.01 eV and no symmetry, at 0 K and without vibrations, dispersion or spin–orbit coupling. Each charge starts from its own lowest site, structure and spin, which a search of many sites, rebonded shapes and random moves had found in r²SCAN and HSE06, without strain and with an older build. HSE06 relaxed the atoms to 0.005 eV/Å without strain, and to 0.01 at each strain of the series. DD-r²SCAN and r²SCAN each moved the atoms again, without strain. Each method has its own lattice and elastic constants, and its cutoff's middle is 390 eV in HSE06, 450 eV in DD-r²SCAN and 450 eV in r²SCAN. DD-r²SCAN is a dielectric-dependent global hybrid on r²SCAN, whose 15.1% of exact exchange is the inverse of r²SCAN's optical permittivity. G₀W₀ gives only the slope of the host's gap, on r²SCAN's orbitals and lattice and among 6×6×2 k-points. Each relaxed cell was searched for lower electronic states. A strained one starts from the unstrained structure and magnetic order, so another form may come lower under strain. Dipoles come from the stress less the perfect supercell's, averaged over the defect's own symmetry.", "known_error": "Against measurements, and as a share of their mean size, HSE06 missed the volumes of 12 dopants in Si, Ge, GaAs and diamond by 20% on average, the pressure shifts of 16 levels in Si, Ge, GaAs and InP by 19%, and the traceless dipoles of 6 defects in Si and diamond by 26%, with every clear sign right. Most of those levels' shifts are largely the band's own. No other host was checked, and so no oxide or nitride.", "definitions": "Strain and stress are positive in tension. The conventional cell's a lies along x and its b in the plane of x and y, and tensors are listed as xx, yy, zz, yz, xz and xy. The elastic dipole is minus the formation energy's slope in the strain, with the atoms' chemical potentials fixed. The relaxation volume is that energy's slope in the pressure, where 1 Å³ is 6.24 meV/GPa. It's the crystal's change of volume at a fixed number of sites. An atom's listed neighbours are only its nearest, and may leave out bonds that are over about a tenth longer. Under biaxial strain the crystal is a film on the named plane with a free face, and under uniaxial stress a bar along the named direction with free sides, both by linear elasticity. Slopes are for the printed orientation under each equivalent plane or direction. The series takes at each sign the one that lowers the energy most, as if the defect could turn. The values hold only for the printed form and its copies under the host's symmetry. Any form on an unlike site or along an unlike bond (basal instead of along c, or the reverse) wasn't strained, though it can lie close in energy and have slopes of the other sign.", "notes": [], "host_crystal": {"space_group": "P6_3mc", "a_b_c_Å": {"HSE06": [3.073, 3.073, 10.056], "DD-r²SCAN": [3.069, 3.069, 10.048], "r²SCAN": [3.078, 3.078, 10.077]}, "volume_per_atom_Å3": {"HSE06": 10.28, "DD-r²SCAN": 10.25, "r²SCAN": 10.33}, "bulk_modulus_GPa": {"HSE06": 233, "DD-r²SCAN": 235, "r²SCAN": 227}, "elastic_constants_in_HSE06_GPa": {"C11": 528, "C12": 115, "C13": 58, "C33": 577, "C44": 171, "C66": 207}, "band_gap_eV": {"HSE06": 3.15, "DD-r²SCAN": 3.51, "r²SCAN": 2.61}, "gap_under_pressure_meV_per_GPa": {"HSE06": 2.4, "DD-r²SCAN": 3.0, "r²SCAN": 2.2, "G₀W₀": 4.4}}, "states": [{"charge": 0, "net_spin_μB": 0, "structure_in_HSE06": {"point_group_within_0.1_Å": "m", "in_words": "One As has 4 C at 1.88 to 1.92 Å, and lies on a site of Si, which in the perfect crystal has 4 neighbours at a mean 1.88 Å. One Ga has 4 C at 1.99 to 2.01 Å, and lies on a site of Si, which in the perfect crystal has 4 neighbours at a mean 1.89 Å.", "nearest_atoms_Å": ["As 0.00 -0.91 -1.26", "Ga 0.00 0.91 1.26", "C 0.00 -0.99 0.61", "C 0.00 -2.71 -1.92", "C 1.56 0.01 -1.91", "C -1.56 0.01 -1.91", "C -1.63 1.82 0.57", "C 1.63 1.82 0.58", "C 0.00 0.88 3.25"]}, "Bader_charges_and_volumes_in_HSE06": "As +1.51 e and 10.6 Å³; Ga +1.34 e and 9.7 Å³; the perfect host's C -2.86 e and 16.3 Å³; the perfect host's Si +2.86 e and 4.3 Å³", "elastic_dipole_eV": {"HSE06": [9.1, 8.8, 9.0, 0.1, 0.0, 0.0], "DD-r²SCAN": [9.0, 8.7, 9.0, 0.1, 0.0, 0.0], "r²SCAN": [8.9, 8.6, 8.9, 0.1, 0.0, 0.0]}, "relaxation_volume_Å3": {"HSE06": 6.2, "DD-r²SCAN": 6.1, "r²SCAN": 6.2}, "slopes_of_the_formation_energy": {"meV_per_%_of_biaxial_strain": {"(0 0 1)": {"HSE06": -160, "DD-r²SCAN": -161, "r²SCAN": -160}}, "meV_per_%_of_strain_under_uniaxial_stress": {"[1 0 0]": {"HSE06": -65, "DD-r²SCAN": -66, "r²SCAN": -66}, "[1 1 0], [0 1 0]": {"HSE06": -63, "DD-r²SCAN": -63, "r²SCAN": -63}}}}], "agreement_of_the_methods": "Each of the defect's volumes and slopes has 3 methods. Of the 4 that aren't close to zero, they agree on every sign, and their range is a median 1% of the largest size.", "series_in_HSE06": {"hydrostatic_pressure": {"volume_change_%": [-1.5, 0.0, 1.5], "pressure_GPa": [3.6, 0.0, -3.38], "band_gap_eV": [3.154, 3.146, 3.137], "charge_0": {"change_in_formation_energy_meV": [136, 0, -132], "mean_distance_from_As_to_its_4_nearest_C_Å": [1.899, 1.909, 1.919], "mean_distance_from_Ga_to_its_4_nearest_C_Å": [1.982, 1.993, 2.003]}}, "biaxial_strain_on_(0 0 1)": {"strain_%": [-2.0, -1.0, 0.0, 1.0, 2.0], "stress_GPa": [-13.71, -6.58, 0.0, 6.06, 11.62], "volume_change_per_unit_strain": 1.8, "band_gap_eV": [2.986, 3.073, 3.146, 3.145, 3.042], "charge_0": {"change_in_formation_energy_meV": [329, 162, 0, -158, -313], "mean_distance_from_As_to_its_4_nearest_C_Å": [1.886, 1.897, 1.909, 1.921, 1.933], "mean_distance_from_Ga_to_its_4_nearest_C_Å": [1.968, 1.98, 1.993, 2.006, 2.019]}}, "uniaxial_stress_along_[1 0 0]_unless_another_is_named": {"strain_%": [-1.0, 0.0, 1.0], "stress_GPa": [-5.12, 0.0, 4.87], "volume_change_per_unit_strain": 0.71, "band_gap_eV": [3.04, 3.146, 3.068], "charge_0": {"direction": ["[1 1 0]", null, "[1 0 0]"], "change_in_formation_energy_meV": [62, 0, -65], "mean_distance_from_As_to_its_4_nearest_C_Å": [1.904, 1.909, 1.914], "mean_distance_from_Ga_to_its_4_nearest_C_Å": [1.988, 1.993, 1.998]}}}, "run_times": ["HSE06 relaxation and search for lower states of the perfect supercell, in the DFT code (160 atoms): 23 s on one H100.", "HSE06 relaxation and search for lower states, in the DFT code (160 atoms): 25 s on one H100.", "HSE06 relaxations and searches for lower states under strain of the perfect supercell, in the DFT code, 4 runs (160 atoms): 32 to 58 s each on one H200.", "HSE06 relaxations and searches for lower states under strain, in the DFT code (160 atoms): 130 s on one H100.", "DD-r²SCAN relaxation and search for lower states of the perfect supercell, in the DFT code (160 atoms): 25 s on one H200.", "DD-r²SCAN relaxation and search for lower states, in the DFT code (160 atoms): 29 s on one H100.", "r²SCAN relaxation and search for lower states of the perfect supercell, in the DFT code (160 atoms): 68 s on 8 vCPUs (AMD EPYC).", "r²SCAN relaxation and search for lower states, in the DFT code (160 atoms): 74 s on 8 vCPUs (AMD EPYC 9755)."]}